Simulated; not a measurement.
{"series": "Adsorption of aromatic rings on bare α-MoO₃(010)", "what_changes": "the ring", "about": "These values are gathered from the members' own records, and the series may have further members that aren't given here. A pair of members is compared in the methods that have both. The methods disagree on it if two put it in opposite orders, each by more than any stated margin, and it's otherwise too close to tell if one is within that margin. Signs are counted likewise. A percentage is null where the mean size is within the margin. Agreement between methods doesn't show that they're right.", "quantities": [{"quantity": "adsorption energy, in eV", "methods_and_checks": ["Plane-wave PAW DFT, with one adsorbate in a periodic slab's cell. A learned potential proposed the poses, r²SCAN+rVV10 relaxed the best, and the other functionals took its lowest structure, which they relaxed again on metals and left as it was elsewhere, so another form may be lower in them. Each value is for the lowest structure found in which the adsorbate stays whole, counted from the clean slab and the free adsorbate, and is negative for binding. A member that reacted in every start, or in effect in its lowest structure, is missing. Reactions weren't searched for and no barrier was calculated, so a member with no remark on a lower product may be only metastable too. Members can also differ in their cell, as each one's coverage shows, and unlike surfaces in their slab's thickness and in how fully they're ended."], "members": [{"member": "C6H6", "note": "0.8 per nm²; no bond to the surface", "r²SCAN+rVV10": -0.31, "rev-vdW-DF2": -0.27, "RPBE-D3": -0.32, "HSE06-D3": -0.36, "ωB97M-V": -0.3}, {"member": "pyridine", "note": "0.8 per nm²; no bond to the surface", "r²SCAN+rVV10": -0.35, "rev-vdW-DF2": -0.28, "RPBE-D3": -0.31, "HSE06-D3": -0.36, "ωB97M-V": -0.36}, {"member": "pyrrole", "note": "0.8 per nm²; hydrogen-bonded; its own record has a doubt", "r²SCAN+rVV10": -0.5, "rev-vdW-DF2": -0.5, "RPBE-D3": -0.47, "HSE06-D3": -0.32}, {"member": "thiophene", "note": "0.8 per nm²; no bond to the surface; its class is unchecked against measurements; its own record has a doubt", "r²SCAN+rVV10": -0.36, "rev-vdW-DF2": -0.3, "RPBE-D3": -0.32, "HSE06-D3": -0.39}, {"member": "triazole", "note": "0.8 per nm²; no bond to the surface", "r²SCAN+rVV10": -0.39, "rev-vdW-DF2": -0.3, "RPBE-D3": -0.3, "HSE06-D3": -0.36, "ωB97M-V": -0.39}, {"member": "benzotriazole", "note": "0.8 per nm²; no bond to the surface; its own record has a doubt", "r²SCAN+rVV10": -0.46, "rev-vdW-DF2": -0.38, "RPBE-D3": -0.43, "HSE06-D3": -0.49}], "agreement": {"margin": 0.05, "all methods": {"on_each_member's_sign": {"agree": 6, "disagree": 0}, "on_each_pair's_order": {"agree": 4, "disagree": 2, "too_close_to_tell": 9}}, "rev-vdW-DF2 against r²SCAN+rVV10": {"on_each_member's_sign": {"agree": 6, "disagree": 0}, "on_each_pair's_order": {"agree": 8, "disagree": 0, "too_close_to_tell": 7}, "mean_difference": 0.0567, "mean_absolute_difference_as_percent_of_the_mean_size": 14.3, "mean_absolute_difference_in_changes_between_members_as_percent_of_their_mean_size": 44.3}, "RPBE-D3 against r²SCAN+rVV10": {"on_each_member's_sign": {"agree": 6, "disagree": 0}, "on_each_pair's_order": {"agree": 8, "disagree": 0, "too_close_to_tell": 7}, "mean_difference": 0.0367, "mean_absolute_difference_as_percent_of_the_mean_size": 10.1, "mean_absolute_difference_in_changes_between_members_as_percent_of_their_mean_size": 41.2}, "HSE06-D3 against r²SCAN+rVV10": {"on_each_member's_sign": {"agree": 6, "disagree": 0}, "on_each_pair's_order": {"agree": 4, "disagree": 1, "too_close_to_tell": 10}, "mean_difference": 0.015, "mean_absolute_difference_as_percent_of_the_mean_size": 13.9, "mean_absolute_difference_in_changes_between_members_as_percent_of_their_mean_size": 103.1}, "ωB97M-V against r²SCAN+rVV10": {"on_each_member's_sign": {"agree": 3, "disagree": 0}, "on_each_pair's_order": {"agree": 1, "disagree": 0, "too_close_to_tell": 2}, "mean_difference": 0.0, "mean_absolute_difference_as_percent_of_the_mean_size": 1.9, "mean_absolute_difference_in_changes_between_members_as_percent_of_their_mean_size": 25.0}}}]}